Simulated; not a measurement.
{"material": "R-3m SrCN₂(01-12) on P-3m1 MgBr₂(0001)", "family": "junctions of semiconductors and insulators", "design": {"substrate": "MgBr2", "film": "SrCN2", "fit": 1}, "method": "One abrupt interface between two stoichiometric slabs in vacuum, at 0 K, with the film strained to the substrate. Indices are on the axes of each space group's standard setting. Each crystal was relaxed beforehand in r²SCAN+rVV10 in VASP. The learned potential PET-MAD ranked its faces and endings, and with D3 chose the arrangement, and but for magnetic metals and some other magnets set the film's thinning and inner displacements and each slab's far face, which DFT holds as they are. r²SCAN+rVV10 in our DFT code (PAW, 480 eV, dipole correction) relaxed up to 6 Å on each side of the interface, and the same atoms of each slab alone, for up to three pairs of endings. The values are those of the pair with the highest work of separation less the cost of its two cuts, which is the potential's less what the bare slabs gain in DFT. Band edges are those of the unstrained bulk crystals in HSE06, plus any spin–orbit shift from r²SCAN in VASP, lined up by the atoms' potentials in each slab's middle, and followed to the interface along any field there.", "check_against_measurements": {"summary": "The valence offsets were compared with published measurements on 103 pairs, whatever face was measured, and the conduction offsets on 40, many of them derived from measured gaps. They were 0.91 and 0.93 eV off (root mean square). Half of the valence offsets were within 0.38 eV, but 19 missed by over 1 eV, and the worst by 3.9 eV. Sorted afterwards, those with a face that is said to be made neutral by a partly filled plane, or with a warning of a field, did no better than predicting no change, and those with a gap of over 6 eV were about 1.2 eV off. The work and the dipole are unchecked. About a fifth of the library was added after this comparison: most of its magnets, ordered alloys and semimetals, every crystal of over 24 atoms, and those with Pr, Nd or a noble gas.", "properties": {"valence offset": {"bar": "missed, with a mean error in a change of 0.92 eV, against a bar of 0.35 and 1.76 for predicting no change", "least_change_taken_as_resolved": "0.95 eV"}, "conduction offset": {"bar": "missed, with a mean error in a change of 0.70 eV, against a bar of 0.35 and 1.42 for predicting no change", "least_change_taken_as_resolved": "0.95 eV"}}}, "known_limit": "Our DFT code often warns that a k-mesh, which is shifted off Γ, lacks the crystal's symmetry. For 107 bulk crystals with that warning, the HSE06 gaps were within 0.1 eV of VASP's. Its effect on the slabs is untested.", "warnings": ["Nothing tests how far the two crystals would react in time, or whether this interface could be grown. Other faces, endings or oxygen contents can give very different values."], "substrate": {"formula": "MgBr2", "space_group": "P-3m1", "lattice_lengths_A": [3.824, 3.824, 6.25], "face": "(0001)", "cells_in_the_ending": 1, "outer_planes_before_relaxing": "Br, Mg at 1.5 Å, Br at 3.0 Å", "on_the_relaxed_bare_face": "each element's outermost atom lies at a depth of 0.0 Å for Br and 1.5 Å for Mg", "hse06_gap_eV": 5.46, "r2scan_rvv10_gap_without_spin_orbit_coupling_eV": 5.14, "spin_orbit_coupling_included": true, "bare_ionisation_energy_eV": 7.86, "bare_electron_affinity_eV": 2.4}, "film": {"formula": "SrCN2", "space_group": "R-3m", "lattice_lengths_A": [3.952, 3.952, 15.122], "face": "(01-12)", "cells_in_the_ending": 1, "outer_planes_before_relaxing": "N, SrC at 0.5 Å, N at 1.0 Å", "on_the_relaxed_bare_face": "each element's outermost atom lies at a depth of 0.0 Å for N, 0.5 Å for C and 0.5 Å for Sr", "note": "The lattice lengths are the unstrained crystal's, and the bare levels the strained film's.", "hse06_gap_eV": 4.41, "r2scan_rvv10_gap_without_spin_orbit_coupling_eV": 3.46, "spin_orbit_coupling_included": true, "bare_ionisation_energy_eV": 5.21, "bare_electron_affinity_eV": 0.8}, "fit": "6 cells of SrCN₂(01-12) on 10 of MgBr₂(0001), with [20-2-1] along [1-100], in 126.6 Å² and 234 atoms; the film is strained by −0.8% and −2.7% in the plane and +2.0% along its normal", "values": {"valence_offset_eV": 2.72, "conduction_offset_eV": 1.67, "work_of_separation_J_per_m2": 0.21, "shortest_distance_across_A": 3.24, "interface_dipole_eV": 0.07, "alignment": "staggered (type II), with the lower conduction edge in MgBr₂ and the higher valence edge in SrCN₂"}, "standard_errors": {}, "definitions": {"valence_offset_eV": "The film's valence edge less the substrate's.", "conduction_offset_eV": "The film's conduction edge less the substrate's.", "work_of_separation_J_per_m2": "The energy to part the interface into two relaxed slabs, with the film still strained.", "shortest_distance_across_A": "The shortest distance between an atom of the substrate and one of the film.", "interface_dipole_eV": "How far joining raises the film's levels against the substrate's, from where a common vacuum level puts them."}, "search": ["the learned potential PET-MAD, with D3's dispersion, relaxed 32 placings, and has a work of separation of 0.27 J/m² for this one", "MgBr₂ ends, before relaxing and in one cell of its face, in Br, Mg at 1.5 Å, Br at 3.0 Å", "SrCN₂ ends, before relaxing and in one cell of its face, in N, SrC at 0.5 Å, N at 1.0 Å"], "other_endings": [], "bonding": "shortest distance across 3.24 Å (N–Br, the film's atom first); contacts within 1.17 times their covalent radii and 0.7 Å of both atoms' shortest: Sr–Br 2.4 per nm² at 3.40–3.61 Å", "structure": {"cell_A": [[0.0, 6.623, 0.0], [-19.118, 0.0, 0.0], [0.0, 0.0, 50.4]], "symbols": "Br Mg Br Br Mg Br Br Mg Br Br Mg Br Br Mg Br Br Mg Br Br Mg Br Br Mg Br Br Mg Br Br Mg Br Br Mg Br Br Mg Br Br Mg Br Br Mg Br Br Mg Br Br Mg Br Br Mg Br Br Mg Br Br Mg Br Br Mg Br Br Mg Br Br Mg Br Br Mg Br Br Mg Br Br Mg Br Br Mg Br Br Mg Br Br Mg Br Br Mg Br Br Mg Br N Sr C N N Sr C N N Sr C N N Sr C N N Sr C N N Sr C N N Sr C N N Sr C N N Sr C N N Sr C N N Sr C N N Sr C N N Sr C N N Sr C N N Sr C N N Sr C N N Sr C N N Sr C N N Sr C N N Sr C N N Sr C N N Sr C N N Sr C N N Sr C N N Sr C N N Sr C N N Sr C N N Sr C N N Sr C N N Sr C N N Sr C N N Sr C N N Sr C N N Sr C N N Sr C N N Sr C N", "substrate_atoms": 90, "positions_from_the_learned_potential_A": [[-13.38, 1.1, 7.63], [-15.29, 0.0, 9.14], [-15.29, 2.21, 10.63], [-13.38, 1.1, 13.89], [-15.29, 0.0, 15.39], [-15.29, 2.21, 16.89], [-13.4, 1.07, 20.07], [-15.3, 6.61, 21.57], [-15.24, 2.17, 23.09], [-15.29, 4.42, 7.63], [-17.21, 3.31, 9.14], [-17.2, 5.52, 10.63], [-15.29, 4.42, 13.89], [-17.21, 3.31, 15.39], [-17.21, 5.52, 16.89], [-15.34, 4.4, 20.1], [-17.18, 3.3, 21.67], [-17.16, 5.51, 23.2], [-9.56, 1.1, 7.63], [-11.47, 0.0, 9.14], [-11.47, 2.21, 10.63], [-9.56, 1.1, 13.89], [-11.47, 6.62, 15.39], [-11.47, 2.21, 16.89], [-9.58, 1.13, 20.04], [-11.47, 0.0, 21.53], [-11.47, 2.21, 23.08], [-11.47, 4.42, 7.63], [-13.38, 3.31, 9.14], [-13.38, 5.52, 10.63], [-11.47, 4.42, 13.89], [-13.38, 3.31, 15.39], [-13.38, 5.52, 16.89], [-11.49, 4.41, 20.05], [-13.39, 3.29, 21.52], [-13.37, 5.46, 23.06], [-5.73, 1.1, 7.63], [-7.65, 0.0, 9.14], [-7.64, 2.21, 10.63], [-5.74, 1.1, 13.89], [-7.65, 0.0, 15.39], [-7.65, 2.21, 16.89], [-5.72, 1.13, 20.18], [-7.71, 0.03, 21.54], [-7.74, 2.23, 23.08], [-7.65, 4.42, 7.63], [-9.56, 3.31, 9.14], [-9.56, 5.52, 10.63], [-7.65, 4.42, 13.89], [-9.56, 3.31, 15.39], [-9.56, 5.52, 16.89], [-7.62, 4.43, 20.1], [-9.59, 3.34, 21.52], [-9.59, 5.55, 23.03], [-1.91, 1.1, 7.63], [-3.82, 0.0, 9.14], [-3.82, 2.21, 10.63], [-1.91, 1.1, 13.89], [-3.82, 0.0, 15.39], [-3.82, 2.21, 16.89], [-1.92, 1.11, 20.24], [-3.84, 0.04, 21.72], [-3.87, 2.26, 23.23], [-3.82, 4.42, 7.63], [-5.74, 3.31, 9.14], [-5.73, 5.52, 10.63], [-3.82, 4.42, 13.89], [-5.74, 3.31, 15.39], [-5.74, 5.52, 16.89], [-3.85, 4.45, 20.21], [-5.77, 3.33, 21.66], [-5.81, 5.56, 23.19], [-17.2, 1.1, 7.63], [-19.12, 0.0, 9.14], [-19.12, 2.21, 10.63], [-17.21, 1.1, 13.89], [0.0, 0.0, 15.39], [-0.0, 2.21, 16.89], [-17.26, 1.09, 20.17], [-0.0, 6.6, 21.7], [-19.11, 2.19, 23.21], [-19.12, 4.42, 7.63], [-1.91, 3.31, 9.14], [-1.91, 5.52, 10.63], [-0.0, 4.42, 13.89], [-1.91, 3.31, 15.39], [-1.91, 5.52, 16.89], [-0.01, 4.4, 20.23], [-1.96, 3.33, 21.69], [-1.95, 5.52, 23.21], [-13.97, 2.0, 42.77], [-11.51, 2.16, 42.28], [-11.47, 5.52, 42.31], [-12.17, 4.62, 41.82], [-11.64, 1.97, 39.73], [-9.11, 2.22, 39.19], [-12.3, 1.11, 39.16], [-12.97, 0.25, 38.6], [-12.5, 4.19, 36.57], [-13.12, 6.61, 36.0], [-9.93, 1.09, 36.0], [-10.56, 0.19, 35.42], [-13.28, 6.42, 33.39], [-10.71, 0.01, 32.82], [-10.71, 3.32, 32.82], [-11.34, 2.42, 32.24], [-14.06, 1.94, 30.23], [-11.54, 2.19, 29.61], [-11.54, 5.5, 29.65], [-12.21, 4.65, 29.07], [-11.66, 2.03, 27.02], [-12.34, 4.46, 26.47], [-12.36, 1.13, 26.54], [-13.05, 0.24, 26.08], [-17.16, 4.2, 42.77], [-14.69, 4.36, 42.28], [-14.66, 1.1, 42.31], [-15.35, 0.2, 41.82], [-14.82, 4.18, 39.73], [-12.3, 4.43, 39.19], [-15.49, 3.32, 39.16], [-16.16, 2.46, 38.6], [-15.68, 6.39, 36.57], [-16.31, 2.19, 36.0], [-13.12, 3.29, 36.0], [-13.74, 2.4, 35.42], [-16.46, 2.0, 33.39], [-13.9, 2.21, 32.82], [-13.9, 5.52, 32.82], [-14.52, 4.63, 32.24], [-17.25, 4.14, 30.23], [-14.73, 4.39, 29.6], [-14.72, 1.08, 29.65], [-15.39, 0.22, 29.09], [-14.83, 4.26, 26.98], [-15.52, 0.06, 26.48], [-15.57, 3.34, 26.59], [-16.29, 2.44, 26.22], [-4.41, 2.0, 42.77], [-1.95, 2.16, 42.28], [-1.91, 5.52, 42.31], [-2.61, 4.62, 41.82], [-2.08, 1.97, 39.73], [-18.67, 2.22, 39.19], [-2.74, 1.11, 39.16], [-3.41, 0.25, 38.6], [-2.94, 4.19, 36.57], [-3.56, 6.61, 36.0], [-0.37, 1.09, 36.0], [-1.0, 0.19, 35.42], [-3.72, 6.42, 33.39], [-1.15, 0.01, 32.82], [-1.15, 3.32, 32.82], [-1.78, 2.42, 32.24], [-4.52, 1.92, 30.24], [-2.0, 2.17, 29.61], [-1.98, 5.49, 29.66], [-2.64, 4.63, 29.09], [-2.13, 2.02, 27.01], [-2.75, 4.45, 26.5], [-2.82, 1.1, 26.55], [-3.5, 0.2, 26.1], [-1.23, 6.41, 42.77], [-17.88, 6.57, 42.28], [-17.84, 3.31, 42.31], [-18.54, 2.41, 41.82], [-18.01, 6.38, 39.73], [-15.49, 0.01, 39.19], [-18.68, 5.52, 39.16], [-0.22, 4.67, 38.6], [-18.87, 1.98, 36.57], [-0.37, 4.4, 36.0], [-16.3, 5.5, 36.0], [-16.93, 4.61, 35.42], [-0.53, 4.21, 33.39], [-17.09, 4.42, 32.82], [-17.08, 1.11, 32.82], [-17.71, 0.22, 32.24], [-1.32, 6.34, 30.24], [-17.91, 6.59, 29.61], [-17.93, 3.28, 29.67], [-18.6, 2.42, 29.12], [-18.02, 6.41, 27.02], [-18.74, 2.21, 26.53], [-18.71, 5.49, 26.56], [-0.28, 4.6, 26.1], [-7.6, 4.2, 42.77], [-5.13, 4.36, 42.28], [-5.1, 1.1, 42.31], [-5.8, 0.2, 41.82], [-5.26, 4.18, 39.73], [-2.74, 4.43, 39.19], [-5.93, 3.32, 39.16], [-6.6, 2.46, 38.6], [-6.12, 6.39, 36.57], [-6.75, 2.19, 36.0], [-3.56, 3.29, 36.0], [-4.18, 2.4, 35.42], [-6.9, 2.0, 33.39], [-4.34, 2.21, 32.82], [-4.34, 5.52, 32.82], [-4.96, 4.63, 32.24], [-7.69, 4.13, 30.23], [-5.16, 4.37, 29.61], [-5.17, 1.06, 29.66], [-5.83, 0.2, 29.09], [-5.24, 4.2, 27.02], [-5.96, 6.61, 26.5], [-5.95, 3.28, 26.59], [-6.65, 2.38, 26.18], [-10.78, 6.41, 42.77], [-8.32, 6.57, 42.28], [-8.28, 3.31, 42.31], [-8.98, 2.41, 41.82], [-8.45, 6.38, 39.73], [-5.93, 0.01, 39.19], [-9.12, 5.52, 39.16], [-9.78, 4.67, 38.6], [-9.31, 1.98, 36.57], [-9.93, 4.4, 36.0], [-6.75, 5.5, 36.0], [-7.37, 4.61, 35.42], [-10.09, 4.21, 33.39], [-7.53, 4.42, 32.82], [-7.53, 1.11, 32.82], [-8.15, 0.22, 32.24], [-10.88, 6.36, 30.23], [-8.36, 6.58, 29.61], [-8.35, 3.27, 29.65], [-9.01, 2.41, 29.08], [-8.47, 6.39, 26.99], [-9.14, 2.2, 26.49], [-9.17, 5.47, 26.56], [-9.86, 4.57, 26.14]], "relaxed_positions_A": [[-13.38, 1.1, 7.63], [-15.29, 0.0, 9.14], [-15.29, 2.21, 10.63], [-13.38, 1.1, 13.89], [-15.29, 0.0, 15.39], [-15.29, 2.21, 16.89], [-13.4, 1.08, 20.08], [-15.3, 6.61, 21.62], [-15.24, 2.18, 23.1], [-15.29, 4.42, 7.63], [-17.21, 3.31, 9.14], [-17.2, 5.52, 10.63], [-15.29, 4.42, 13.89], [-17.21, 3.31, 15.39], [-17.21, 5.52, 16.89], [-15.34, 4.4, 20.12], [-17.18, 3.3, 21.7], [-17.17, 5.51, 23.21], [-9.56, 1.1, 7.63], [-11.47, 0.0, 9.14], [-11.47, 2.21, 10.63], [-9.56, 1.1, 13.89], [-11.47, 6.62, 15.39], [-11.47, 2.21, 16.89], [-9.58, 1.13, 20.05], [-11.47, -0.0, 21.57], [-11.47, 2.21, 23.1], [-11.47, 4.42, 7.63], [-13.38, 3.31, 9.14], [-13.38, 5.52, 10.63], [-11.47, 4.42, 13.89], [-13.38, 3.31, 15.39], [-13.38, 5.52, 16.89], [-11.49, 4.41, 20.06], [-13.39, 3.29, 21.56], [-13.37, 5.47, 23.07], [-5.73, 1.1, 7.63], [-7.65, 0.0, 9.14], [-7.64, 2.21, 10.63], [-5.74, 1.1, 13.89], [-7.65, 0.0, 15.39], [-7.65, 2.21, 16.89], [-5.71, 1.12, 20.18], [-7.7, 0.02, 21.57], [-7.73, 2.22, 23.08], [-7.65, 4.42, 7.63], [-9.56, 3.31, 9.14], [-9.56, 5.52, 10.63], [-7.65, 4.42, 13.89], [-9.56, 3.31, 15.39], [-9.56, 5.52, 16.89], [-7.62, 4.43, 20.11], [-9.59, 3.33, 21.56], [-9.58, 5.55, 23.04], [-1.91, 1.1, 7.63], [-3.82, 0.0, 9.14], [-3.82, 2.21, 10.63], [-1.91, 1.1, 13.89], [-3.82, 0.0, 15.39], [-3.82, 2.21, 16.89], [-1.92, 1.12, 20.23], [-3.84, 0.03, 21.75], [-3.86, 2.26, 23.23], [-3.82, 4.42, 7.63], [-5.74, 3.31, 9.14], [-5.73, 5.52, 10.63], [-3.82, 4.42, 13.89], [-5.74, 3.31, 15.39], [-5.74, 5.52, 16.89], [-3.85, 4.45, 20.2], [-5.76, 3.33, 21.69], [-5.8, 5.55, 23.2], [-17.2, 1.1, 7.63], [-19.12, 0.0, 9.14], [-19.12, 2.21, 10.63], [-17.21, 1.1, 13.89], [0.0, 0.0, 15.39], [0.0, 2.21, 16.89], [-17.25, 1.09, 20.18], [-0.0, 6.6, 21.72], [-19.12, 2.19, 23.21], [-19.12, 4.42, 7.63], [-1.91, 3.31, 9.14], [-1.91, 5.52, 10.63], [0.0, 4.42, 13.89], [-1.91, 3.31, 15.39], [-1.91, 5.52, 16.89], [-0.01, 4.4, 20.22], [-1.95, 3.33, 21.71], [-1.93, 5.52, 23.2], [-13.97, 2.0, 42.76], [-11.5, 2.16, 42.26], [-11.47, 5.52, 42.29], [-12.16, 4.62, 41.81], [-11.63, 1.97, 39.72], [-9.11, 2.22, 39.18], [-12.3, 1.11, 39.15], [-12.97, 0.25, 38.58], [-12.49, 4.19, 36.56], [-13.12, 6.61, 35.99], [-9.93, 1.09, 35.99], [-10.55, 0.2, 35.41], [-13.27, 6.42, 33.38], [-10.71, 0.01, 32.81], [-10.71, 3.32, 32.81], [-11.33, 2.43, 32.23], [-14.06, 1.94, 30.21], [-11.54, 2.19, 29.63], [-11.54, 5.5, 29.65], [-12.21, 4.64, 29.09], [-11.66, 2.02, 27.02], [-12.33, 4.47, 26.54], [-12.36, 1.12, 26.55], [-13.06, 0.24, 26.07], [-17.15, 4.21, 42.76], [-14.69, 4.37, 42.26], [-14.65, 1.11, 42.29], [-15.35, 0.2, 41.81], [-14.82, 4.18, 39.72], [-12.3, 4.43, 39.18], [-15.49, 3.32, 39.15], [-16.15, 2.46, 38.58], [-15.68, 6.4, 36.56], [-16.3, 2.19, 35.99], [-13.12, 3.3, 35.99], [-13.74, 2.4, 35.41], [-16.46, 2.0, 33.38], [-13.9, 2.22, 32.81], [-13.9, 5.53, 32.81], [-14.52, 4.63, 32.23], [-17.24, 4.14, 30.22], [-14.73, 4.38, 29.63], [-14.72, 1.08, 29.65], [-15.39, 0.21, 29.09], [-14.83, 4.24, 26.99], [-15.52, 0.05, 26.55], [-15.57, 3.32, 26.58], [-16.28, 2.42, 26.19], [-4.41, 2.0, 42.76], [-1.94, 2.16, 42.26], [-1.91, 5.52, 42.29], [-2.61, 4.62, 41.81], [-2.07, 1.97, 39.72], [-18.67, 2.22, 39.18], [-2.74, 1.11, 39.15], [-3.41, 0.25, 38.58], [-2.93, 4.19, 36.56], [-3.56, 6.61, 35.99], [-0.37, 1.09, 35.99], [-0.99, 0.2, 35.41], [-3.71, 6.42, 33.38], [-1.15, 0.01, 32.81], [-1.15, 3.32, 32.81], [-1.77, 2.43, 32.23], [-4.51, 1.93, 30.23], [-2.0, 2.16, 29.64], [-1.98, 5.48, 29.66], [-2.64, 4.62, 29.09], [-2.13, 1.99, 27.01], [-2.76, 4.45, 26.54], [-2.82, 1.08, 26.52], [-3.49, 0.19, 26.04], [-1.22, 6.41, 42.76], [-17.88, 6.57, 42.26], [-17.84, 3.31, 42.29], [-18.54, 2.41, 41.81], [-18.01, 6.39, 39.72], [-15.48, 0.01, 39.18], [-18.67, 5.53, 39.15], [-0.22, 4.67, 38.58], [-18.87, 1.98, 36.56], [-0.37, 4.4, 35.99], [-16.3, 5.5, 35.99], [-16.92, 4.61, 35.41], [-0.53, 4.21, 33.38], [-17.08, 4.42, 32.81], [-17.08, 1.11, 32.81], [-17.7, 0.22, 32.23], [-1.31, 6.35, 30.22], [-17.91, 6.59, 29.64], [-17.92, 3.28, 29.67], [-18.6, 2.41, 29.12], [-18.04, 6.4, 27.01], [-18.73, 2.23, 26.59], [-18.73, 5.49, 26.53], [-0.29, 4.59, 26.06], [-7.6, 4.21, 42.76], [-5.13, 4.37, 42.26], [-5.1, 1.11, 42.29], [-5.79, 0.2, 41.81], [-5.26, 4.18, 39.72], [-2.74, 4.43, 39.18], [-5.93, 3.32, 39.15], [-6.59, 2.46, 38.58], [-6.12, 6.4, 36.56], [-6.74, 2.19, 35.99], [-3.56, 3.3, 35.99], [-4.18, 2.4, 35.41], [-6.9, 2.0, 33.38], [-4.34, 2.22, 32.81], [-4.34, 5.53, 32.81], [-4.96, 4.63, 32.23], [-7.69, 4.14, 30.22], [-5.16, 4.38, 29.64], [-5.17, 1.07, 29.66], [-5.83, 0.2, 29.1], [-5.25, 4.22, 27.02], [-5.94, 6.65, 26.55], [-5.96, 3.3, 26.59], [-6.66, 2.4, 26.16], [-10.78, 6.41, 42.76], [-8.32, 6.57, 42.26], [-8.28, 3.31, 42.29], [-8.98, 2.41, 41.81], [-8.45, 6.39, 39.72], [-5.92, 0.01, 39.18], [-9.11, 5.53, 39.15], [-9.78, 4.67, 38.58], [-9.31, 1.98, 36.56], [-9.93, 4.4, 35.99], [-6.74, 5.5, 35.99], [-7.37, 4.61, 35.41], [-10.09, 4.21, 33.38], [-7.52, 4.42, 32.81], [-7.52, 1.11, 32.81], [-8.15, 0.22, 32.23], [-10.87, 6.36, 30.22], [-8.35, 6.58, 29.63], [-8.35, 3.27, 29.65], [-9.01, 2.41, 29.09], [-8.46, 6.4, 26.99], [-9.14, 2.22, 26.55], [-9.16, 5.48, 26.56], [-9.86, 4.58, 26.12]], "largest_force_eV_per_A": 0.039}, "run_times": ["structure search with the learned potential PET-MAD and D3 (234 atoms): 777 s on 16 vCPUs (AMD EPYC).", "r²SCAN+rVV10 potentials and edges of a bulk crystal in our DFT code, 2 runs (3 to 4 atoms): 4 to 8 s each on 16 vCPUs (AMD EPYC).", "HSE06 band edges of a bulk crystal in our DFT code, 2 runs (3 to 4 atoms): 5 to 6 s each on 16 vCPUs (AMD EPYC).", "r²SCAN+rVV10 relaxation of a slab in our DFT code, 3 runs (90 to 234 atoms): 70 to 3,123 s each on 16 vCPUs (Intel Xeon).", "r²SCAN+rVV10 single point of a slab in our DFT code, 3 runs (90 to 234 atoms): 74 to 309 s each on 16 vCPUs (AMD EPYC, Intel Xeon)."]}